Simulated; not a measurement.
{"material": "I-42d CuAlTe₂(110) on P2₁/m TiS₃(001)", "family": "junctions of semiconductors and insulators", "design": {"substrate": "TiS3", "film": "CuAlTe2", "fit": 1}, "method": "One abrupt interface between two stoichiometric slabs in vacuum, at 0 K, with the film strained to the substrate. Indices are on the axes of each space group's standard setting. Each crystal was relaxed beforehand in r²SCAN+rVV10 in VASP. The learned potential PET-MAD ranked its faces and endings, and with D3 chose the arrangement, and but for magnetic metals and some other magnets set the film's thinning and inner displacements and each slab's far face, which DFT holds as they are. r²SCAN+rVV10 in our DFT code (PAW, 480 eV, dipole correction) relaxed up to 6 Å on each side of the interface, and the same atoms of each slab alone, for up to three pairs of endings. The values are those of the pair with the highest work of separation less the cost of its two cuts, which is the potential's less what the bare slabs gain in DFT. Band edges are those of the unstrained bulk crystals in HSE06, plus any spin–orbit shift from r²SCAN in VASP, lined up by the atoms' potentials in each slab's middle, and followed to the interface along any field there.", "check_against_measurements": {"summary": "The valence offsets were compared with published measurements on 103 pairs, whatever face was measured, and the conduction offsets on 40, many of them derived from measured gaps. They were 0.91 and 0.93 eV off (root mean square). Half of the valence offsets were within 0.38 eV, but 19 missed by over 1 eV, and the worst by 3.9 eV. Sorted afterwards, those with a face that is said to be made neutral by a partly filled plane, or with a warning of a field, did no better than predicting no change, and those with a gap of over 6 eV were about 1.2 eV off. The work and the dipole are unchecked. About a fifth of the library was added after this comparison: most of its magnets, ordered alloys and semimetals, every crystal of over 24 atoms, and those with Pr, Nd or a noble gas.", "properties": {"valence offset": {"bar": "missed, with a mean error in a change of 0.92 eV, against a bar of 0.35 and 1.76 for predicting no change", "least_change_taken_as_resolved": "0.95 eV"}, "conduction offset": {"bar": "missed, with a mean error in a change of 0.70 eV, against a bar of 0.35 and 1.42 for predicting no change", "least_change_taken_as_resolved": "0.95 eV"}}}, "known_limit": "Our DFT code often warns that a k-mesh, which is shifted off Γ, lacks the crystal's symmetry. For 107 bulk crystals with that warning, the HSE06 gaps were within 0.1 eV of VASP's. Its effect on the slabs is untested.", "warnings": ["Nothing tests how far the two crystals would react in time, or whether this interface could be grown. Other faces, endings or oxygen contents can give very different values."], "caution": "Some of these results are doubtful; see the notes after them.", "substrate": {"formula": "TiS3", "space_group": "P2_1/m", "lattice_lengths_A": [4.988, 3.403, 8.81], "face": "(001)", "cells_in_the_ending": 1, "outer_planes_before_relaxing": "S₂, Ti at 1.5 Å, S at 2.4 Å", "on_the_relaxed_bare_face": "each element's outermost atom lies at a depth of 0.0 Å for S and 1.5 Å for Ti", "hse06_gap_eV": 1.09, "r2scan_rvv10_gap_without_spin_orbit_coupling_eV": 0.49, "spin_orbit_coupling_included": false, "bare_ionisation_energy_eV": 5.85, "bare_electron_affinity_eV": 4.76}, "film": {"formula": "CuAlTe2", "space_group": "I-42d", "lattice_lengths_A": [6.017, 6.017, 11.96], "face": "(110)", "cells_in_the_ending": 1, "outer_planes_before_relaxing": "CuAlTe₂, CuAlTe₂ at 2.2 Å", "on_the_relaxed_bare_face": "each element's outermost atom lies at a depth of 0.0 Å for Te, 1.0 Å for Cu and 1.2 Å for Al", "note": "The lattice lengths are the unstrained crystal's, and the bare levels the strained film's.", "hse06_gap_eV": 2.11, "r2scan_rvv10_gap_without_spin_orbit_coupling_eV": 1.69, "spin_orbit_coupling_included": true, "bare_ionisation_energy_eV": 5.34, "bare_electron_affinity_eV": 3.23}, "fit": "2 cells of CuAlTe₂(110) on 6 of TiS₃(001), with [1-10] along [1-20], in 101.8 Å² and 216 atoms; the film is strained by +2.0% and −1.9% in the plane and −0.2% along its normal", "values": {"valence_offset_eV": 0.58, "conduction_offset_eV": 1.6, "work_of_separation_J_per_m2": 0.2, "shortest_distance_across_A": 2.28, "interface_dipole_eV": 0.07, "alignment": "staggered (type II), with the lower conduction edge in TiS₃ and the higher valence edge in CuAlTe₂"}, "standard_errors": {"valence_offset_eV": 0.2, "conduction_offset_eV": 0.2, "interface_dipole_eV": 0.2}, "definitions": {"valence_offset_eV": "The film's valence edge less the substrate's.", "conduction_offset_eV": "The film's conduction edge less the substrate's.", "work_of_separation_J_per_m2": "The energy to part the interface into two relaxed slabs, with the film still strained.", "shortest_distance_across_A": "The shortest distance between an atom of the substrate and one of the film.", "interface_dipole_eV": "How far joining raises the film's levels against the substrate's, from where a common vacuum level puts them.", "standard_errors": "Rough allowances for tied endings, a field in a slab, charge in r²SCAN's bands or a semimetal's gap on the k-mesh. They aren't statistical, and leave out the method's own error."}, "search": ["the learned potential PET-MAD, with D3's dispersion, relaxed 32 placings, and has a work of separation of 0.27 J/m² for this one", "TiS₃ ends, before relaxing and in one cell of its face, in S₂, Ti at 1.5 Å, S at 2.4 Å", "CuAlTe₂ ends, before relaxing and in one cell of its face, in CuAlTe₂, CuAlTe₂ at 2.2 Å"], "other_endings": [], "bonding": "shortest distance across 2.28 Å (Al–S, the film's atom first); contacts within 1.17 times their covalent radii and 0.7 Å of both atoms' shortest: Al–S 1.0 per nm² at 2.28 Å", "structure": {"cell_A": [[6.806, 4.988, 0.0], [-6.806, 9.976, 0.0], [0.0, 0.0, 57.6]], "symbols": "S S Ti S S Ti S S S S Ti S S Ti S S S S Ti S S Ti S S S S Ti S S Ti S S S S Ti S S Ti S S S S Ti S S Ti S S S S Ti S S Ti S S S S Ti S S Ti S S S S Ti S S Ti S S S S Ti S S Ti S S S S Ti S S Ti S S S S Ti S S Ti S S S S Ti S S Ti S S S S Ti S S Ti S S S S Ti S S Ti S S S S Ti S S Ti S S S S Ti S S Ti S S S S Ti S S Ti S S Te Cu Al Te Te Cu Al Te Te Cu Al Te Te Cu Al Te Te Cu Al Te Te Cu Al Te Te Cu Al Te Te Cu Al Te Te Cu Al Te Te Cu Al Te Te Cu Al Te Te Cu Al Te Te Cu Al Te Te Cu Al Te Te Cu Al Te Te Cu Al Te Te Cu Al Te Te Cu Al Te", "substrate_atoms": 144, "positions_from_the_learned_potential_A": [[-2.55, 9.86, 6.82], [-2.56, 6.91, 6.83], [-0.85, 5.89, 8.32], [-0.85, 8.39, 9.22], [-2.55, 5.89, 10.09], [-2.55, 8.38, 10.98], [-0.85, 7.36, 12.47], [-0.85, 9.39, 12.5], [-2.55, 6.02, 15.53], [-2.55, 8.05, 15.56], [-0.85, 7.02, 17.05], [-0.85, 9.52, 17.95], [-2.55, 7.02, 18.82], [-2.55, 9.52, 19.72], [-0.85, 8.49, 21.21], [-0.85, 5.53, 21.24], [-2.55, 7.16, 24.27], [-2.55, 9.18, 24.3], [-0.85, 8.16, 25.79], [-0.77, 5.68, 26.62], [-2.56, 8.13, 27.57], [-2.38, 5.68, 28.33], [-0.84, 9.64, 29.94], [-0.87, 6.68, 29.96], [4.26, 4.88, 6.82], [-2.56, 11.9, 6.83], [-0.85, 10.88, 8.32], [-0.85, 13.37, 9.22], [-2.55, 10.88, 10.09], [4.25, 3.39, 10.98], [-0.85, 12.34, 12.47], [5.96, 4.4, 12.5], [-2.55, 11.01, 15.53], [-2.55, 13.04, 15.56], [-0.85, 12.01, 17.05], [5.96, 4.53, 17.95], [-2.55, 12.01, 18.82], [4.25, 4.53, 19.72], [-0.85, 13.48, 21.21], [-0.85, 10.52, 21.24], [-2.55, 12.14, 24.27], [4.25, 4.2, 24.3], [-0.85, 13.15, 25.79], [-0.95, 10.64, 26.6], [4.25, 3.17, 27.56], [-2.58, 10.63, 28.45], [5.97, 4.64, 29.96], [-0.82, 11.67, 29.84], [0.86, 4.88, 6.82], [0.84, 1.92, 6.83], [-4.25, 10.88, 8.32], [2.55, 3.4, 9.22], [0.85, 0.9, 10.09], [0.85, 3.39, 10.98], [2.55, 2.37, 12.47], [2.55, 4.4, 12.5], [0.85, 1.03, 15.53], [0.85, 3.06, 15.56], [2.55, 2.03, 17.05], [2.55, 4.53, 17.95], [0.85, 2.03, 18.82], [0.85, 4.53, 19.72], [2.55, 3.51, 21.21], [-4.25, 10.52, 21.24], [0.85, 2.17, 24.27], [0.85, 4.2, 24.3], [2.55, 3.17, 25.79], [-4.27, 10.64, 26.68], [0.86, 3.18, 27.56], [0.85, 0.67, 28.46], [2.56, 4.73, 30.03], [-4.24, 11.6, 29.99], [0.86, 9.86, 6.82], [0.84, 6.91, 6.83], [2.55, 5.89, 8.32], [2.55, 8.39, 9.22], [0.85, 5.89, 10.09], [0.85, 8.38, 10.98], [2.55, 7.36, 12.47], [2.55, 9.39, 12.5], [0.85, 6.02, 15.53], [0.85, 8.05, 15.56], [2.55, 7.02, 17.05], [2.55, 9.52, 17.95], [0.85, 7.02, 18.82], [0.85, 9.52, 19.72], [2.55, 8.49, 21.21], [2.55, 5.53, 21.24], [0.85, 7.16, 24.27], [0.85, 9.18, 24.3], [2.55, 8.16, 25.79], [2.57, 5.67, 26.69], [0.86, 8.17, 27.56], [0.9, 5.69, 28.46], [2.49, 10.56, 29.92], [2.58, 6.77, 29.88], [-5.95, 9.86, 6.82], [0.84, 11.9, 6.83], [2.55, 10.88, 8.32], [-4.25, 8.39, 9.22], [0.85, 10.88, 10.09], [0.85, 13.37, 10.98], [-4.25, 7.36, 12.47], [-4.25, 9.39, 12.5], [0.85, 11.01, 15.53], [0.85, 13.04, 15.56], [-4.25, 7.02, 17.05], [-4.25, 9.52, 17.95], [0.85, 12.01, 18.82], [-5.96, 9.52, 19.72], [-4.25, 8.49, 21.21], [2.55, 10.52, 21.24], [0.85, 12.14, 24.27], [-5.96, 9.18, 24.3], [-4.25, 8.16, 25.79], [2.57, 10.64, 26.7], [0.86, 13.11, 27.56], [0.69, 10.63, 28.28], [-4.25, 9.56, 29.89], [1.96, 11.36, 31.78], [-2.55, 4.88, 6.82], [4.25, 6.91, 6.83], [5.96, 5.89, 8.32], [-0.85, 3.4, 9.22], [4.25, 5.89, 10.09], [4.25, 8.38, 10.98], [-0.85, 2.37, 12.47], [-0.85, 4.4, 12.5], [4.25, 6.02, 15.53], [4.25, 8.05, 15.56], [-0.85, 2.03, 17.05], [-0.85, 4.53, 17.95], [4.25, 7.02, 18.82], [-2.55, 4.53, 19.72], [-0.85, 3.51, 21.21], [5.96, 5.53, 21.24], [4.25, 7.16, 24.27], [-2.55, 4.2, 24.3], [-0.85, 3.17, 25.79], [5.96, 5.67, 26.69], [4.25, 8.19, 27.57], [4.27, 5.67, 28.47], [-0.83, 4.64, 29.86], [-0.85, 1.68, 29.99], [-1.72, 12.39, 50.44], [-0.62, 7.11, 49.72], [2.63, 1.99, 49.72], [-5.18, 9.92, 50.78], [-1.87, 8.77, 48.28], [-4.46, 9.06, 48.48], [-0.89, 11.22, 48.27], [1.71, 3.91, 48.25], [-5.18, 10.05, 46.2], [2.44, 2.53, 46.2], [-0.99, 7.5, 46.17], [-1.8, 12.48, 46.12], [1.59, 3.76, 44.08], [-0.97, 11.24, 44.04], [-4.36, 8.75, 44.04], [-1.75, 8.79, 44.01], [-1.75, 12.53, 41.96], [-0.97, 7.5, 41.92], [2.44, 2.52, 41.92], [-5.22, 9.99, 41.88], [-1.82, 8.74, 39.84], [-4.37, 8.75, 39.79], [-0.96, 11.25, 39.79], [1.65, 3.8, 39.76], [-5.14, 10.01, 37.71], [2.46, 2.49, 37.66], [-0.95, 7.53, 37.66], [-1.78, 12.48, 37.63], [1.58, 3.85, 35.66], [-1.1, 11.37, 35.37], [-4.39, 8.66, 35.54], [-1.76, 8.81, 35.52], [-1.67, 12.47, 33.14], [6.06, 4.61, 34.08], [2.89, 2.19, 34.18], [-5.11, 9.99, 33.42], [-1.72, 4.91, 50.44], [6.19, 4.62, 49.72], [2.63, 9.47, 49.72], [1.62, 7.43, 50.78], [4.94, 6.27, 48.28], [2.34, 6.56, 48.48], [-0.89, 3.74, 48.27], [1.71, 11.4, 48.25], [1.62, 7.55, 46.2], [2.44, 10.01, 46.2], [5.81, 5.01, 46.17], [-1.8, 4.99, 46.12], [1.59, 11.24, 44.08], [-0.97, 3.76, 44.04], [2.44, 6.26, 44.04], [5.06, 6.29, 44.01], [-1.75, 5.05, 41.96], [5.84, 5.01, 41.92], [2.44, 10.0, 41.92], [1.59, 7.5, 41.88], [4.99, 6.25, 39.84], [2.43, 6.25, 39.79], [-0.96, 3.76, 39.79], [1.65, 11.28, 39.76], [1.66, 7.55, 37.72], [2.39, 10.02, 37.63], [5.86, 5.01, 37.68], [-1.84, 5.04, 37.67], [1.54, 11.19, 35.51], [-1.0, 3.83, 35.58], [2.45, 6.36, 35.48], [5.07, 6.35, 35.59], [-1.58, 4.77, 33.32], [-0.77, 7.04, 33.99], [2.68, 9.96, 33.4], [1.65, 7.49, 33.31]], "relaxed_positions_A": [[-2.55, 9.86, 6.82], [-2.56, 6.91, 6.83], [-0.85, 5.89, 8.32], [-0.85, 8.39, 9.22], [-2.55, 5.89, 10.09], [-2.55, 8.38, 10.98], [-0.85, 7.36, 12.47], [-0.85, 9.39, 12.5], [-2.55, 6.02, 15.53], [-2.55, 8.05, 15.56], [-0.85, 7.02, 17.05], [-0.85, 9.52, 17.95], [-2.55, 7.02, 18.82], [-2.55, 9.52, 19.72], [-0.85, 8.49, 21.21], [-0.85, 5.53, 21.24], [-2.55, 7.16, 24.27], [-2.55, 9.18, 24.3], [-0.85, 8.16, 25.79], [-0.77, 5.68, 26.63], [-2.56, 8.13, 27.58], [-2.38, 5.67, 28.34], [-0.83, 9.66, 29.96], [-0.89, 6.67, 29.98], [4.26, 4.88, 6.82], [-2.56, 11.9, 6.83], [-0.85, 10.88, 8.32], [-0.85, 13.37, 9.22], [-2.55, 10.88, 10.09], [4.25, 3.39, 10.98], [-0.85, 12.34, 12.47], [5.96, 4.4, 12.5], [-2.55, 11.01, 15.53], [-2.55, 13.04, 15.56], [-0.85, 12.01, 17.05], [5.96, 4.53, 17.95], [-2.55, 12.01, 18.82], [4.25, 4.53, 19.72], [-0.85, 13.48, 21.21], [-0.85, 10.52, 21.24], [-2.55, 12.14, 24.27], [4.25, 4.2, 24.3], [-0.85, 13.15, 25.79], [-0.95, 10.64, 26.6], [4.24, 3.17, 27.57], [-2.59, 10.64, 28.45], [5.97, 4.64, 29.98], [-0.81, 11.68, 29.84], [0.86, 4.88, 6.82], [0.84, 1.92, 6.83], [-4.25, 10.88, 8.32], [2.55, 3.4, 9.22], [0.85, 0.9, 10.09], [0.85, 3.39, 10.98], [2.55, 2.37, 12.47], [2.55, 4.4, 12.5], [0.85, 1.03, 15.53], [0.85, 3.06, 15.56], [2.55, 2.03, 17.05], [2.55, 4.53, 17.95], [0.85, 2.03, 18.82], [0.85, 4.53, 19.72], [2.55, 3.51, 21.21], [-4.25, 10.52, 21.24], [0.85, 2.17, 24.27], [0.85, 4.2, 24.3], [2.55, 3.17, 25.79], [-4.27, 10.65, 26.68], [0.86, 3.17, 27.57], [0.85, 0.67, 28.48], [2.56, 4.75, 30.05], [-4.24, 11.6, 30.01], [0.86, 9.86, 6.82], [0.84, 6.91, 6.83], [2.55, 5.89, 8.32], [2.55, 8.39, 9.22], [0.85, 5.89, 10.09], [0.85, 8.38, 10.98], [2.55, 7.36, 12.47], [2.55, 9.39, 12.5], [0.85, 6.02, 15.53], [0.85, 8.05, 15.56], [2.55, 7.02, 17.05], [2.55, 9.52, 17.95], [0.85, 7.02, 18.82], [0.85, 9.52, 19.72], [2.55, 8.49, 21.21], [2.55, 5.53, 21.24], [0.85, 7.16, 24.27], [0.85, 9.18, 24.3], [2.55, 8.16, 25.79], [2.57, 5.67, 26.69], [0.86, 8.17, 27.57], [0.89, 5.69, 28.47], [2.48, 10.55, 29.95], [2.57, 6.78, 29.89], [-5.95, 9.86, 6.82], [0.84, 11.9, 6.83], [2.55, 10.88, 8.32], [-4.25, 8.39, 9.22], [0.85, 10.88, 10.09], [0.85, 13.37, 10.98], [-4.25, 7.36, 12.47], [-4.25, 9.39, 12.5], [0.85, 11.01, 15.53], [0.85, 13.04, 15.56], [-4.25, 7.02, 17.05], [-4.25, 9.52, 17.95], [0.85, 12.01, 18.82], [-5.96, 9.52, 19.72], [-4.25, 8.49, 21.21], [2.55, 10.52, 21.24], [0.85, 12.14, 24.27], [-5.96, 9.18, 24.3], [-4.25, 8.16, 25.79], [2.57, 10.64, 26.69], [0.86, 13.12, 27.57], [0.69, 10.64, 28.29], [-4.25, 9.56, 29.9], [1.95, 11.37, 31.78], [-2.55, 4.88, 6.82], [4.25, 6.91, 6.83], [5.96, 5.89, 8.32], [-0.85, 3.4, 9.22], [4.25, 5.89, 10.09], [4.25, 8.38, 10.98], [-0.85, 2.37, 12.47], [-0.85, 4.4, 12.5], [4.25, 6.02, 15.53], [4.25, 8.05, 15.56], [-0.85, 2.03, 17.05], [-0.85, 4.53, 17.95], [4.25, 7.02, 18.82], [-2.55, 4.53, 19.72], [-0.85, 3.51, 21.21], [5.96, 5.53, 21.24], [4.25, 7.16, 24.27], [-2.55, 4.2, 24.3], [-0.85, 3.17, 25.79], [5.96, 5.67, 26.7], [4.25, 8.18, 27.58], [4.26, 5.68, 28.48], [-0.85, 4.64, 29.88], [-0.84, 1.69, 30.01], [-1.71, 12.4, 50.44], [-0.61, 7.12, 49.71], [2.64, 1.99, 49.71], [-5.17, 9.93, 50.77], [-1.86, 8.77, 48.28], [-4.45, 9.06, 48.47], [-0.89, 11.23, 48.27], [1.71, 3.92, 48.24], [-5.17, 10.05, 46.19], [2.45, 2.53, 46.2], [-0.98, 7.51, 46.16], [-1.79, 12.48, 46.12], [1.59, 3.76, 44.08], [-0.96, 11.25, 44.03], [-4.35, 8.76, 44.04], [-1.74, 8.79, 44.0], [-1.74, 12.53, 41.95], [-0.96, 7.51, 41.92], [2.45, 2.52, 41.92], [-5.21, 10.0, 41.88], [-1.81, 8.75, 39.83], [-4.36, 8.75, 39.79], [-0.95, 11.25, 39.79], [1.66, 3.8, 39.75], [-5.13, 10.02, 37.7], [2.46, 2.5, 37.66], [-0.95, 7.53, 37.65], [-1.79, 12.48, 37.61], [1.58, 3.85, 35.66], [-1.09, 11.35, 35.37], [-4.39, 8.67, 35.52], [-1.76, 8.81, 35.49], [-1.65, 12.48, 33.14], [6.06, 4.64, 34.03], [2.9, 2.19, 34.18], [-5.12, 10.01, 33.39], [-1.71, 4.92, 50.44], [6.19, 4.62, 49.71], [2.64, 9.47, 49.71], [1.63, 7.43, 50.77], [4.95, 6.28, 48.28], [2.35, 6.57, 48.47], [-0.89, 3.75, 48.27], [1.71, 11.4, 48.24], [1.63, 7.56, 46.19], [2.45, 10.01, 46.2], [5.82, 5.01, 46.16], [-1.79, 5.0, 46.12], [1.59, 11.24, 44.08], [-0.96, 3.76, 44.03], [2.45, 6.26, 44.04], [5.07, 6.3, 44.0], [-1.74, 5.05, 41.95], [5.84, 5.01, 41.92], [2.45, 10.01, 41.92], [1.6, 7.5, 41.88], [5.0, 6.25, 39.83], [2.44, 6.26, 39.79], [-0.95, 3.77, 39.79], [1.66, 11.28, 39.75], [1.67, 7.55, 37.71], [2.4, 10.02, 37.63], [5.86, 5.02, 37.67], [-1.83, 5.03, 37.64], [1.53, 11.19, 35.51], [-0.99, 3.83, 35.55], [2.45, 6.35, 35.48], [5.07, 6.35, 35.56], [-1.58, 4.82, 33.31], [-0.76, 7.07, 33.96], [2.67, 9.96, 33.41], [1.65, 7.49, 33.28]], "largest_force_eV_per_A": 0.029}, "notes_on_the_results": {"warnings": ["In r²SCAN's narrower gaps the two crystals' bands overlap, so charge that passes between them may make the offsets too small.", "The joined cell has rearranged, moving an atom of S in TiS₃ by 1.9 Å, and another search could end elsewhere."]}, "run_times": ["structure search with the learned potential PET-MAD and D3 (216 atoms): 318 s on 16 vCPUs (AMD EPYC).", "r²SCAN+rVV10 potentials and edges of a bulk crystal in our DFT code, 2 runs (8 atoms): 4 to 8 s each on 16 vCPUs (AMD EPYC).", "HSE06 band edges of a bulk crystal in our DFT code, 2 runs (8 atoms): 6 to 17 s each on 16 vCPUs (AMD EPYC).", "r²SCAN+rVV10 relaxation of a slab in our DFT code, 3 runs (72 to 216 atoms): 89 to 494 s each on 16 vCPUs (AMD EPYC).", "r²SCAN+rVV10 single point of a slab in our DFT code, 3 runs (72 to 216 atoms): 91 to 564 s each on 16 vCPUs (AMD EPYC, Intel Xeon)."]}